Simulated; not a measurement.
{"material": "I-42d AgInS₂(110) on Amm2 BaTiO₃(010)", "family": "junctions of semiconductors and insulators", "design": {"substrate": "BaTiO3 Amm2", "film": "AgInS2", "fit": 1}, "method": "One abrupt interface between two stoichiometric slabs in vacuum, at 0 K, with the film strained to the substrate. Indices are on the axes of each space group's standard setting. Each crystal was relaxed beforehand in r²SCAN+rVV10 in VASP. The learned potential PET-MAD ranked its faces and endings, and with D3 chose the arrangement, and but for magnetic metals and some other magnets set the film's thinning and inner displacements and each slab's far face, which DFT holds as they are. r²SCAN+rVV10 in our DFT code (PAW, 480 eV, dipole correction) relaxed up to 6 Å on each side of the interface, and the same atoms of each slab alone, for up to three pairs of endings. The values are those of the pair with the highest work of separation less the cost of its two cuts, which is the potential's less what the bare slabs gain in DFT. Band edges are those of the unstrained bulk crystals in HSE06, plus any spin–orbit shift from r²SCAN in VASP, lined up by the atoms' potentials in each slab's middle, and followed to the interface along any field there.", "check_against_measurements": {"summary": "The valence offsets were compared with published measurements on 103 pairs, whatever face was measured, and the conduction offsets on 40, many of them derived from measured gaps. They were 0.91 and 0.93 eV off (root mean square). Half of the valence offsets were within 0.38 eV, but 19 missed by over 1 eV, and the worst by 3.9 eV. Sorted afterwards, those with a face that is said to be made neutral by a partly filled plane, or with a warning of a field, did no better than predicting no change, and those with a gap of over 6 eV were about 1.2 eV off. The work and the dipole are unchecked. About a fifth of the library was added after this comparison: most of its magnets, ordered alloys and semimetals, every crystal of over 24 atoms, and those with Pr, Nd or a noble gas.", "properties": {"valence offset": {"bar": "missed, with a mean error in a change of 0.92 eV, against a bar of 0.35 and 1.76 for predicting no change", "least_change_taken_as_resolved": "0.95 eV"}, "conduction offset": {"bar": "missed, with a mean error in a change of 0.70 eV, against a bar of 0.35 and 1.42 for predicting no change", "least_change_taken_as_resolved": "0.95 eV"}}}, "known_limit": "Our DFT code often warns that a k-mesh, which is shifted off Γ, lacks the crystal's symmetry. For 107 bulk crystals with that warning, the HSE06 gaps were within 0.1 eV of VASP's. Its effect on the slabs is untested.", "warnings": ["Nothing tests how far the two crystals would react in time, or whether this interface could be grown. Other faces, endings or oxygen contents can give very different values."], "caution": "Some of these results are doubtful; see the notes after them.", "substrate": {"formula": "BaTiO3", "space_group": "Amm2", "lattice_lengths_A": [3.972, 5.668, 5.683], "face": "(010)", "cells_in_the_ending": 1, "outer_planes_before_relaxing": "O, BaTiO at 1.4 Å, O₂ at 2.8 Å (the cut goes through a plane of O₂, and leaves it partly filled, with O)", "on_the_relaxed_bare_face": "each element's outermost atom lies at a depth of 0.0 Å for O, 1.1 Å for Ba and 1.2 Å for Ti", "hse06_gap_eV": 3.52, "r2scan_rvv10_gap_without_spin_orbit_coupling_eV": 2.44, "spin_orbit_coupling_included": true, "bare_ionisation_energy_eV": 6.99, "bare_electron_affinity_eV": 3.47}, "film": {"formula": "AgInS2", "space_group": "I-42d", "lattice_lengths_A": [5.877, 5.877, 11.228], "face": "(110)", "cells_in_the_ending": 1, "outer_planes_before_relaxing": "AgInS₂, AgInS₂ at 2.1 Å", "on_the_relaxed_bare_face": "each element's outermost atom lies at a depth of 0.0 Å for S, 1.0 Å for In and 1.2 Å for Ag", "note": "The lattice lengths are the unstrained crystal's, and the bare levels the strained film's.", "hse06_gap_eV": 1.45, "r2scan_rvv10_gap_without_spin_orbit_coupling_eV": 0.78, "spin_orbit_coupling_included": true, "bare_ionisation_energy_eV": 6.38, "bare_electron_affinity_eV": 4.93}, "fit": "1 cell of AgInS₂(110) on 2 of BaTiO₃(010), with [1-11] along [10-1], in 45.1 Å² and 114 atoms; the film is strained by +1.2% and −4.4% in the plane and +1.4% along its normal", "values": {"valence_offset_eV": 1.86, "conduction_offset_eV": -0.2, "work_of_separation_J_per_m2": 1.23, "shortest_distance_across_A": 2.21, "interface_dipole_eV": 1.25, "alignment": "straddling (type I), with the lower conduction edge in AgInS₂ and the higher valence edge in AgInS₂"}, "standard_errors": {}, "definitions": {"valence_offset_eV": "The film's valence edge less the substrate's.", "conduction_offset_eV": "The film's conduction edge less the substrate's.", "work_of_separation_J_per_m2": "The energy to part the interface into two relaxed slabs, with the film still strained.", "shortest_distance_across_A": "The shortest distance between an atom of the substrate and one of the film.", "interface_dipole_eV": "How far joining raises the film's levels against the substrate's, from where a common vacuum level puts them."}, "search": ["the learned potential PET-MAD, with D3's dispersion, relaxed 32 placings, and has a work of separation of 1.21 J/m² for this one", "BaTiO₃ ends, before relaxing and in one cell of its face, in O, BaTiO at 1.4 Å, O₂ at 2.8 Å (the cut goes through a plane of O₂, and leaves it partly filled, with O)", "AgInS₂ ends, before relaxing and in one cell of its face, in AgInS₂, AgInS₂ at 2.1 Å"], "other_endings": [], "bonding": "shortest distance across 2.21 Å (In–O, the film's atom first); contacts within 1.17 times their covalent radii and 0.7 Å of both atoms' shortest: In–O 4.4 per nm² at 2.21–2.29 Å, S–Ti 4.4 per nm² at 2.76–3.05 Å, S–Ba 8.9 per nm² at 3.08–3.44 Å", "structure": {"cell_A": [[3.972, 5.683, 0.0], [-3.972, 5.683, 0.0], [0.0, 0.0, 56.0]], "symbols": "O Ba Ti O O O Ba Ti O O O Ba Ti O O O Ba Ti O O O Ba Ti O O O Ba Ti O O O Ba Ti O O O Ba Ti O O O Ba Ti O O O Ba Ti O O O Ba Ti O O O Ba Ti O O O Ba Ti O O O Ba Ti O O S Ag In S S Ag In S S Ag In S S Ag In S S Ag In S S Ag In S S Ag In S S Ag In S S Ag In S S Ag In S S Ag In S", "substrate_atoms": 70, "positions_from_the_learned_potential_A": [[-1.99, 7.1, 6.93], [0.0, 0.01, 7.99], [-1.98, 8.31, 8.18], [-0.0, 3.01, 8.09], [-1.99, 7.2, 9.6], [1.98, 4.43, 9.48], [0.0, 2.85, 10.98], [1.99, 5.6, 10.92], [-0.0, 0.06, 10.93], [1.99, 4.35, 12.34], [-1.99, 7.2, 12.39], [-0.0, 0.01, 13.78], [-1.99, 8.47, 13.78], [-0.0, 2.92, 13.78], [-1.99, 7.2, 15.17], [1.99, 4.35, 15.22], [-0.0, 2.85, 16.61], [1.99, 5.62, 16.61], [-0.0, 0.08, 16.61], [1.99, 4.35, 18.01], [-1.99, 7.2, 18.05], [-0.0, 0.01, 19.45], [-1.99, 8.47, 19.45], [-0.0, 2.92, 19.45], [-1.99, 7.21, 20.83], [1.97, 4.36, 20.94], [0.01, 2.87, 22.25], [2.04, 5.63, 22.32], [-0.04, 0.09, 22.3], [1.99, 4.42, 23.77], [-2.02, 7.2, 23.68], [0.03, 11.28, 25.2], [-1.96, 8.43, 25.0], [-0.03, 3.14, 25.0], [-2.35, 7.35, 26.39], [1.98, 7.1, 6.93], [0.0, 5.69, 7.99], [2.0, 8.31, 8.18], [-0.0, 8.7, 8.09], [1.99, 7.2, 9.6], [-1.99, 4.43, 9.48], [0.0, 8.54, 10.98], [-1.98, 5.6, 10.92], [-0.0, 5.75, 10.93], [-1.99, 4.35, 12.34], [1.99, 7.2, 12.39], [-0.0, 5.69, 13.78], [1.99, 8.47, 13.78], [-0.0, 8.6, 13.78], [1.99, 7.2, 15.17], [-1.99, 4.35, 15.22], [-0.0, 8.53, 16.61], [-1.99, 5.62, 16.61], [-0.0, 5.76, 16.61], [-1.99, 4.35, 18.01], [1.99, 7.2, 18.05], [-0.0, 5.69, 19.45], [1.99, 8.47, 19.45], [-0.0, 8.6, 19.45], [1.98, 7.21, 20.84], [-1.99, 4.36, 20.91], [0.02, 8.54, 22.25], [-1.92, 5.61, 22.31], [-0.03, 5.77, 22.32], [-2.03, 4.42, 23.72], [1.98, 7.22, 23.68], [0.04, 5.81, 25.35], [-1.91, 2.74, 25.06], [-0.04, 8.57, 25.12], [2.28, 7.22, 26.37], [-2.22, 4.27, 49.07], [-0.4, 3.12, 47.93], [-0.14, 8.99, 48.04], [1.73, 4.4, 48.54], [-0.38, 7.11, 46.49], [-2.23, 5.27, 46.77], [1.65, 5.72, 46.48], [-0.2, 1.29, 46.32], [1.72, 4.3, 44.44], [-0.24, 8.45, 44.32], [-0.22, 2.79, 44.36], [-2.18, 4.29, 44.38], [-0.23, 1.42, 42.32], [1.74, 5.55, 42.28], [-2.23, 5.62, 42.27], [-0.26, 7.09, 42.22], [-2.25, 4.25, 40.22], [-0.24, 2.71, 40.16], [-0.25, 8.47, 40.17], [1.76, 4.26, 40.12], [-0.23, 7.1, 38.11], [-2.23, 5.55, 38.07], [1.74, 5.62, 38.06], [-0.26, 1.41, 38.0], [1.72, 4.25, 36.01], [-0.24, 8.39, 35.94], [-0.25, 2.78, 35.95], [-2.21, 4.26, 35.9], [-0.23, 1.42, 33.89], [1.74, 5.55, 33.85], [-2.23, 5.62, 33.85], [-0.26, 7.09, 33.79], [-2.2, 4.21, 31.83], [-0.12, 2.78, 31.79], [-0.22, 8.45, 31.73], [1.85, 4.33, 31.66], [-0.23, 7.04, 29.71], [-2.22, 5.36, 29.59], [1.86, 5.74, 29.62], [-0.09, 1.43, 29.68], [1.88, 4.35, 27.6], [0.11, 8.92, 28.14], [-0.02, 2.62, 27.52], [-1.83, 4.37, 27.34]], "relaxed_positions_A": [[-1.99, 7.1, 6.93], [0.0, 0.01, 7.99], [-1.98, 8.31, 8.18], [-0.0, 3.01, 8.09], [-1.99, 7.2, 9.6], [1.98, 4.43, 9.48], [0.0, 2.85, 10.98], [1.99, 5.6, 10.92], [-0.0, 0.06, 10.93], [1.99, 4.35, 12.34], [-1.99, 7.2, 12.39], [0.0, 0.01, 13.78], [-1.99, 8.47, 13.78], [0.0, 2.92, 13.78], [-1.99, 7.2, 15.17], [1.99, 4.35, 15.22], [0.0, 2.85, 16.61], [1.99, 5.62, 16.61], [0.0, 0.08, 16.61], [1.99, 4.35, 18.01], [-1.99, 7.2, 18.05], [0.0, 0.01, 19.45], [-1.99, 8.47, 19.45], [0.0, 2.92, 19.45], [-1.99, 7.21, 20.83], [1.98, 4.36, 20.92], [0.01, 2.87, 22.25], [2.04, 5.63, 22.31], [-0.04, 0.08, 22.29], [1.98, 4.42, 23.76], [-2.02, 7.19, 23.67], [0.03, 11.28, 25.19], [-1.97, 8.42, 24.99], [-0.03, 3.13, 25.0], [-2.35, 7.34, 26.38], [1.98, 7.1, 6.93], [0.0, 5.69, 7.99], [2.0, 8.31, 8.18], [-0.0, 8.7, 8.09], [1.99, 7.2, 9.6], [-1.99, 4.43, 9.48], [0.0, 8.54, 10.98], [-1.98, 5.6, 10.92], [-0.0, 5.75, 10.93], [-1.99, 4.35, 12.34], [1.99, 7.2, 12.39], [0.0, 5.69, 13.78], [1.99, 8.47, 13.78], [0.0, 8.6, 13.78], [1.99, 7.2, 15.17], [-1.99, 4.35, 15.22], [0.0, 8.53, 16.61], [-1.99, 5.62, 16.61], [0.0, 5.76, 16.61], [-1.99, 4.35, 18.01], [1.99, 7.2, 18.05], [0.0, 5.69, 19.45], [1.99, 8.47, 19.45], [0.0, 8.6, 19.45], [1.98, 7.2, 20.83], [-1.99, 4.35, 20.9], [0.02, 8.54, 22.25], [-1.92, 5.61, 22.3], [-0.03, 5.77, 22.31], [-2.02, 4.41, 23.71], [1.98, 7.22, 23.66], [0.04, 5.81, 25.33], [-1.92, 2.74, 25.06], [-0.04, 8.56, 25.11], [2.3, 7.21, 26.36], [-2.2, 4.26, 49.08], [-0.37, 3.12, 47.94], [-0.12, 8.98, 48.05], [1.75, 4.39, 48.55], [-0.36, 7.11, 46.5], [-2.21, 5.27, 46.78], [1.67, 5.72, 46.49], [-0.18, 1.28, 46.33], [1.74, 4.29, 44.45], [-0.22, 8.44, 44.33], [-0.2, 2.79, 44.37], [-2.16, 4.29, 44.38], [-0.2, 1.41, 42.33], [1.77, 5.55, 42.29], [-2.21, 5.62, 42.28], [-0.24, 7.09, 42.22], [-2.22, 4.24, 40.23], [-0.22, 2.7, 40.16], [-0.22, 8.46, 40.17], [1.78, 4.25, 40.12], [-0.2, 7.1, 38.12], [-2.21, 5.55, 38.07], [1.76, 5.62, 38.07], [-0.24, 1.4, 38.01], [1.75, 4.24, 36.02], [-0.22, 8.39, 35.95], [-0.22, 2.78, 35.96], [-2.19, 4.25, 35.91], [-0.2, 1.41, 33.9], [1.77, 5.55, 33.86], [-2.21, 5.62, 33.85], [-0.24, 7.09, 33.8], [-2.21, 4.23, 31.81], [-0.15, 2.76, 31.78], [-0.23, 8.46, 31.76], [1.83, 4.32, 31.66], [-0.24, 7.05, 29.72], [-2.21, 5.35, 29.56], [1.84, 5.74, 29.62], [-0.1, 1.41, 29.65], [1.87, 4.35, 27.59], [0.12, 8.92, 28.17], [-0.02, 2.62, 27.51], [-1.84, 4.36, 27.29]], "largest_force_eV_per_A": 0.009}, "notes_on_the_results": {"warnings": ["BaTiO₃'s bare levels, and so the dipole, are those of its partly filled plane, and may be far from a real surface's. So may the line-up, where the crystals hardly bond."]}, "run_times": ["structure search with the learned potential PET-MAD and D3 (114 atoms): 277 s on 16 vCPUs (AMD EPYC).", "r²SCAN+rVV10 potentials and edges of a bulk crystal in our DFT code, 2 runs (5 to 8 atoms): 7 to 17 s each on 16 vCPUs (AMD EPYC, Intel Xeon).", "HSE06 band edges of a bulk crystal in our DFT code, 2 runs (5 to 8 atoms): 19 to 20 s each on 16 vCPUs (AMD EPYC, Intel Xeon).", "r²SCAN+rVV10 relaxation of a slab in our DFT code, 3 runs (44 to 114 atoms): 49 to 920 s each on 16 vCPUs (Intel Xeon).", "r²SCAN+rVV10 single point of a slab in our DFT code, 3 runs (44 to 114 atoms): 24 to 272 s each on 16 vCPUs (AMD EPYC, Intel Xeon)."]}